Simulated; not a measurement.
{"series": "Pairs of a vacancy of O with a defect on a site of Al in θ-Al2O3, at the charge +1", "what_changes": "the partner", "about": "These values are gathered from the members' own records, and the series may have further members that aren't given here. A pair of members is compared in the methods that have both. The methods disagree on it if two put it in opposite orders, each by more than any stated margin, and it's otherwise too close to tell if one is within that margin. Signs are counted likewise. A percentage is null where the mean size is within the margin. Agreement between methods doesn't show that they're right.", "quantities": [{"quantity": "the relaxation volume with the Fermi level tied to the conduction band's edge, in Å³", "methods_and_checks": ["Plane-wave PAW DFT, from supercells' stresses, with each method on its own lattice. Against measurements, and as a share of their mean size, HSE06 missed the volumes of 12 dopants in Si, Ge, GaAs and diamond by 20% on average, the pressure shifts of 16 levels in Si, Ge, GaAs and InP by 19%, and the traceless dipoles of 6 defects in Si and diamond by 26%, with every clear sign right. Most of those levels' shifts are largely the band's own. No other host was checked, and so no oxide or nitride."], "members": [{"member": "Hf on a site of Al", "HSE06": 14.7, "DD-r²SCAN": 14.6, "r²SCAN": 14.2}, {"member": "Mg on a site of Al", "HSE06": 12.5, "DD-r²SCAN": 12.2, "r²SCAN": 12.4}, {"member": "Si on a site of Al", "HSE06": 4.0, "DD-r²SCAN": 4.1, "r²SCAN": 3.9}, {"member": "a vacancy of Al", "HSE06": 6.4, "DD-r²SCAN": 6.3, "r²SCAN": 5.5}], "agreement": {"margin": 0.7, "all methods": {"on_each_member's_sign": {"agree": 4, "disagree": 0}, "on_each_pair's_order": {"agree": 6, "disagree": 0}}, "DD-r²SCAN against HSE06": {"on_each_member's_sign": {"agree": 4, "disagree": 0}, "on_each_pair's_order": {"agree": 6, "disagree": 0}, "mean_difference": -0.1, "mean_absolute_difference_as_percent_of_the_mean_size": 1.6, "mean_absolute_difference_in_changes_between_members_as_percent_of_their_mean_size": 3.1}, "r²SCAN against HSE06": {"on_each_member's_sign": {"agree": 4, "disagree": 0}, "on_each_pair's_order": {"agree": 6, "disagree": 0}, "mean_difference": -0.4, "mean_absolute_difference_as_percent_of_the_mean_size": 4.3, "mean_absolute_difference_in_changes_between_members_as_percent_of_their_mean_size": 7.3}}}]}